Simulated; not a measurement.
{"subject": "Segregation of N to the Σ5 (210)[001] symmetric tilt boundary of Ag (fcc)", "series": ["Guests at the Σ5 (210)[001] symmetric tilt boundary of Ag (fcc), in which the guest changes", "N at the grain boundaries of Ag (fcc), in which the boundary changes", "N at the Σ5 (210)[001] symmetric tilt boundary of fcc metals, in which the host changes"], "method": "Plane-wave PAW r²SCAN, at a cutoff of 510 eV, with no spin–orbit coupling, zero-point energy or entropy. The periodic cell has 116 sites and one guest for every 0.75 nm² of the boundary, 8.2 Å from its images. Its size is fixed, and its second boundary, whose atoms are held, is 13.6 Å away. The learned potential PET-MAD proposed forms at the boundary from 82 starts. r²SCAN relaxed 10 of those forms, mostly the likeliest to be lowest. The perfect crystal, in a cell of 108 sites, was searched likewise. The starts had the guest both on sites and in holes, and an atom that it replaces goes to the perfect crystal. The boundary has more symmetry than the whole cell, so some of the forms that were relaxed may be near copies. Only the lowest of any that match is listed. A guest beside a vacancy wasn't tried, and a large one may lie lower there. Relaxations ran to 0.015 eV/Å, looser than the program's default, on 5 k-points with a Gaussian smearing of 0.25 eV. Each energy is a single point on 27 k-points, at a smearing of 0.15 eV, with a search for lower electronic states, extrapolated to no smearing. In those the program solves a few k-points and interpolates to the rest, which isn't its default, and the search's trials take a coarser mesh. The other cells' meshes are about as dense. The other methods are such single points on r²SCAN's lowest structures, scaled to their own volume of Ag: PBEsol (480 eV, lengths × 0.9869) and RPBE (480 eV, lengths × 1.0255). Neighbours are an element's atoms up to 1.25 times as far as its nearest. A segregation energy is a form's energy less that of the guest's lowest form in the perfect crystal, so a negative one means that the boundary binds it. Whether the guest would dissolve or precipitate isn't tested.", "known_errors": "In our tests on 14 cases in metals, twice the area moved the lowest segregation energy by 0.04 eV on average (6% of the mean size, and at most 0.20 eV), and the change in the work of separation by 0.05 eV on average (5% of the mean size, and at most 0.39 eV). Harder searches on other potentials found a form over 0.05 eV lower, in the bulk or at the boundary, in none of 40 random cases, and on the faces in 1 of 40.", "lab_check": "This sort missed its lab check, of segregation energies in metals. Differences between guests' enthalpies in one metal were off by 0.43 eV, or 139% of their measured size. The median of three of our higher-energy boundaries stood for a polycrystal. Ours is the lowest site's energy at 0 K, while a measurement is made hot, and averages over many sites.", "clean_boundary": {"method": "r²SCAN", "crystal": "fcc", "sigma": 5, "disorientation_deg": 36.87, "energy_J_m2": 0.581, "excess_volume_A": 0.32, "work_of_separation_J_m2": 1.65, "roomiest_hole_radius_A": 2.2, "roomiest_hole_radius_in_the_bulk_A": 2.05, "repeat_in_coincidence_cells": 4, "found_by": "A search of 2,314 trials on interatomic potentials, ranked by the learned PET-MAD, varied the grains' slide, the boundary's number of atoms and its repeat, at the crystal's composition. r²SCAN relaxed the lowest candidates, and this is the lowest of those that ended soundly, or the simplest that ties with it. Another form lies within 3% of its energy."}, "in_the_perfect_crystal": [{"form": "interstitial", "r²SCAN": {"nearest_site_of_the_clean_cell_A": 2.05, "guest_to_neighbours_A": {"Ag": [2.2, 2.2, 2.2, 2.2, 2.2, 2.2]}, "guest_Voronoi_volume_A3": 10.7, "largest_move_of_the_host_A": 0.15, "guest_Bader_charge_e": -1.04}}, {"form": "interstitial", "r²SCAN": {"nearest_site_of_the_clean_cell_A": 1.76, "guest_to_neighbours_A": {"Ag": [2.07, 2.07, 2.07, 2.08]}, "guest_Voronoi_volume_A3": 13.0, "largest_move_of_the_host_A": 0.31, "guest_Bader_charge_e": -0.96, "above_the_lowest_eV": 0.61}}], "at_the_boundary": [{"form": "interstitial, 2.1 Å from the plane", "r²SCAN": {"nearest_site_of_the_clean_cell_A": 1.79, "guest_to_neighbours_A": {"Ag": [2.21, 2.28, 2.33, 2.35, 2.44, 2.46, 2.49]}, "guest_Voronoi_volume_A3": 12.1, "largest_move_of_the_host_A": 0.41, "guest_Bader_charge_e": -1.01, "segregation_energy_eV": -0.42}}, {"form": "interstitial, 0.9 Å from the plane", "r²SCAN": {"nearest_site_of_the_clean_cell_A": 2.01, "guest_to_neighbours_A": {"Ag": [2.25, 2.28, 2.29, 2.3, 2.3, 2.31]}, "guest_Voronoi_volume_A3": 12.1, "largest_move_of_the_host_A": 0.36, "guest_Bader_charge_e": -1.01, "segregation_energy_eV": -0.41}}, {"form": "interstitial, 0.8 Å from the plane", "r²SCAN": {"nearest_site_of_the_clean_cell_A": 1.98, "guest_to_neighbours_A": {"Ag": [2.23, 2.3, 2.33, 2.35, 2.36, 2.37]}, "guest_Voronoi_volume_A3": 12.5, "largest_move_of_the_host_A": 0.29, "guest_Bader_charge_e": -0.99, "segregation_energy_eV": -0.4}}], "lowest_form": {"segregation_energy_eV": {"r²SCAN": -0.42, "PBEsol": -0.54, "RPBE": -0.29}, "agreement": "The methods agree on the sign. In r²SCAN, PBEsol and RPBE the boundary binds the guest. They span 0.25 eV, or 46% of the largest."}, "cohesion": {"method": "The cell is parted at the weakest cut that was found for the clean boundary (others may be as weak) by 13 Å of vacuum, with a dipole correction, and relaxed. The change in the work of separation is the guest's energy on the faces less that in its lowest form at the boundary (Rice and Wang's measure), so a positive one strengthens it and a negative one embrittles it. This is ideal brittle parting, with no plasticity, and it matters only as far as the guest gathers there. r²SCAN relaxed 7 of the potential's forms on the faces.", "lab_check": "This sort passed its lab check, of the sign of a guest's effect on cohesion in metals. Most of those measurements are loose, and the size of the change is unchecked.", "with_the_guest_in_its_lowest_form_on_or_just_under_either_face": {"form": "added, 0.3 Å beneath the outermost plane of a face", "r²SCAN": {"guest_to_neighbours_A": {"Ag": [2.15, 2.17, 2.18, 2.19, 2.49]}, "largest_move_of_the_host_A": 0.18, "guest_Bader_charge_e": -0.99, "change_in_work_function_eV": 0.17, "segregation_energy_eV": -0.53}, "change_in_work_of_separation_eV_per_guest": {"r²SCAN": -0.11, "PBEsol": -0.2, "RPBE": -0.17}, "at_this_coverage": {"r²SCAN": {"J_m2": -0.02, "percent_of_the_clean_work": -1.4}}, "agreement": "The methods agree on the sign. In r²SCAN, PBEsol and RPBE it lowers the work of separation of the boundary. They span 0.09 eV, or 45% of the largest."}, "with_the_guest_left_where_that_cut_finds_it": "That cut misses the guest, which stays 2.5 Å under a face."}, "structure": {"about": "The lowest form at the boundary, relaxed in r²SCAN, in Å, from the guest outwards. The boundary is normal to z.", "cell": [[8.21, 0.0, 0.0], [0.0, 9.179, 0.0], [0.0, 0.0, 27.25]], "atoms": "N 0.00 0.00 0.00; Ag 0.02 1.48 1.64; Ag 0.01 -2.24 -0.37; Ag -2.05 -0.20 -1.10; Ag 2.06 -0.19 -1.11; Ag -1.53 -1.04 1.60; Ag 1.57 -1.05 1.59; Ag 0.01 1.60 -1.91; Ag 0.02 -1.14 -3.01; Ag -2.01 2.57 -0.10; Ag 2.03 2.57 -0.10; Ag -2.20 0.90 3.40; Ag 2.21 0.89 3.41; Ag -2.09 -2.98 -2.04; Ag 2.11 -2.99 -2.05; Ag -4.10 0.75 0.77; Ag 0.01 -3.25 2.73; Ag -2.17 -3.71 0.78; Ag -2.04 0.70 -3.82; Ag 2.18 -3.72 0.77; Ag 2.06 0.70 -3.83; Ag 0.01 4.32 -0.99; Ag -4.10 -1.93 -0.16; Ag -1.56 3.58 2.62; Ag 1.60 3.57 2.63; Ag -4.09 1.63 -1.95; Ag 2.05 3.43 -2.87; Ag -2.03 3.43 -2.88; Ag -4.09 -1.21 2.63; Ag -2.00 -2.00 4.26; Ag 2.02 -2.00 4.26; Ag 0.01 -0.21 5.13; Ag 0.01 2.47 4.52; Ag -4.10 -1.10 -2.93; Ag 0.02 2.52 -4.69; Ag 0.00 -3.90 -3.80; Ag -4.09 3.37 1.53; Ag -2.05 -2.04 -4.77; Ag 2.08 -2.05 -4.78; Ag 0.01 -0.20 -5.71; Ag -4.09 4.39 -1.09; Ag -4.10 -3.83 3.38; Ag -4.10 2.72 4.35; Ag -4.09 -0.15 5.26; Ag -4.10 2.53 -4.71; Ag -2.08 1.68 6.19; Ag 0.01 -2.92 6.08; Ag 2.10 1.68 6.20; Ag -4.09 -3.91 -3.85; Ag -4.10 -0.21 -5.69; Ag -2.04 1.61 -6.53; Ag 2.07 1.61 -6.58; Ag -2.00 4.47 5.24; Ag 2.02 4.47 5.25; Ag 0.00 -2.96 -6.57; Ag 2.05 -1.09 7.02; Ag -2.03 -1.09 7.04; Ag 2.05 4.38 -5.61; Ag -2.03 4.37 -5.67; Ag 2.06 -1.12 -7.53; Ag -2.04 -1.10 -7.55; Ag -4.09 -2.91 6.11; Ag 0.01 3.53 7.13; Ag 0.00 0.75 7.95; Ag 0.06 3.46 -7.44; Ag -4.08 -2.96 -6.59; Ag -0.05 0.70 -8.48; Ag -4.10 3.54 7.11; Ag -4.09 0.75 8.01; Ag -2.04 -3.83 7.97; Ag 2.06 -3.83 7.99; Ag 0.02 -2.01 8.87; Ag 4.07 3.47 -7.44; Ag -4.04 0.70 -8.48; Ag 2.06 -3.90 -8.37; Ag -2.04 -3.82 -8.47; Ag -2.05 2.59 8.94; Ag -0.02 -2.04 -9.31; Ag 2.06 2.59 8.94; Ag -2.05 2.69 -9.10; Ag 2.06 2.46 -9.34; Ag -4.10 -2.01 8.87; Ag 2.05 -0.17 9.77; Ag -2.04 -0.18 9.83; Ag -4.07 -2.05 -9.32; Ag 2.06 -0.22 -10.25; Ag 0.01 4.43 9.86; Ag 0.00 1.66 10.73; Ag -2.05 -0.70 -10.77; Ag 0.10 4.27 -10.25; Ag -0.55 1.68 -11.11; Ag -2.05 -2.94 10.69; Ag 2.06 -2.95 10.74; Ag 2.05 -2.85 -10.98; Ag -4.10 4.43 9.85; Ag -4.09 1.66 10.75; Ag 0.05 -1.10 11.61; Ag -3.56 1.69 -11.10; Ag 4.02 4.28 -10.24; Ag -0.55 -2.91 -11.97; Ag 4.07 -1.10 11.61; Ag 2.06 3.50 11.69; Ag 2.05 1.74 -12.10; Ag -2.04 3.52 11.72; Ag 2.06 0.71 12.53; Ag -2.04 0.79 12.63; Ag -3.56 -2.90 -11.99; Ag 0.10 -0.32 -12.84; Ag -2.05 3.89 -12.32; Ag -0.05 -3.87 12.64; Ag 4.02 -0.31 -12.84; Ag -2.05 -1.89 13.27; Ag 2.06 4.37 -12.83; Ag -0.02 2.56 13.48; Ag -4.04 -3.87 12.64; Ag 2.06 -2.12 13.51; Ag -4.07 2.56 13.48"}, "run_times": ["relaxations with the learned potential PET-MAD, which propose the guest's sites, 4 runs (108 to 116 atoms): 95 to 304 s each on 16 vCPUs (AMD EPYC, Intel Xeon).", "r²SCAN relaxation, 4 runs (108 to 109 atoms): 136 to 494 s each on 8 vCPUs (Intel Xeon).", "r²SCAN single point, with a search for lower electronic states, in the DFT code, 4 runs (108 to 116 atoms): 261 to 1,509 s each on 16 vCPUs (AMD EPYC, Intel Xeon, Intel Xeon 6975P-C).", "PBEsol stresses of the perfect crystal, for its lattice, in the DFT code (1 atoms): 7 s on 16 vCPUs (AMD EPYC).", "PBEsol single point, with a search for lower electronic states, in the DFT code, 7 runs (108 to 117 atoms): 23 to 35 s each on one H100.", "RPBE stresses of the perfect crystal, for its lattice, in the DFT code (1 atoms): 5 s on 16 vCPUs (AMD EPYC).", "RPBE single point, with a search for lower electronic states, in the DFT code, 7 runs (108 to 117 atoms): 15 to 45 s each on one H100.", "r²SCAN relaxation, 11 runs (116 to 117 atoms): 174 to 558 s each on 16 vCPUs (AMD EPYC, Intel Xeon, Intel Xeon 6975P-C).", "r²SCAN relaxation, 15 runs (115 to 117 atoms): 12 to 19 s each on one H100.", "r²SCAN single point, with a search for lower electronic states, in the DFT code, 10 runs (116 to 117 atoms): 42 to 92 s each on one H100."]}